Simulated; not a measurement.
{"material": "P2₁2₁2₁ Tl₂S₅(001) on P2₁3 OsSi(100)", "family": "junctions of semiconductors and insulators", "design": {"substrate": "OsSi", "film": "Tl2S5", "fit": 1}, "method": "Our DFT code. r²SCAN+rVV10 with PAW at 480 eV and a dipole correction, on two stoichiometric slabs that meet at one interface, in vacuum. A metal's slab is about 12 Å thick, and another's about 18 to 22 Å, or less in the densest crystals. The learned potential PET-MAD, with D3, thins the strained film, relaxes each slab's far face, and searches the placings of a few stored endings. It moves a magnetic metal, and some other magnets, only as a whole, and those thin as a usual metal does. For up to three pairs of endings, DFT then relaxes up to 6 Å on each side of the interface, with the rest of the film rigid, and the same atoms of each slab alone. The values are those of the pair with the highest work of separation less the cost of its two cuts, which is the potential's less what the bare slabs gain in DFT. Band edges are the unstrained bulk crystals' in HSE06, plus spin–orbit shifts from r²SCAN in VASP where an element is as heavy as Cu (in a magnet, only with Se, Br, Te or I). They are lined up by the atoms' potentials in each slab's middle, and followed to the interface along any field there. Where a metal's carriers enter r²SCAN's own bands, they are read just behind the relaxed atoms. The crystals were relaxed once beforehand in VASP's r²SCAN+rVV10, and PET-MAD ranked their faces.", "check_against_measurements": {"summary": "The valence offsets were compared with published measurements on 103 pairs, whatever face was measured, and the conduction offsets on 40, many of them derived from measured gaps. They were 0.91 and 0.93 eV off (root mean square). Half of the valence offsets were within 0.38 eV, but 19 missed by over 1 eV, and the worst by 3.9 eV. Sorted afterwards, those with a face that is said to be made neutral by a partly filled plane, or with a warning of a field, did no better than predicting no change, and those with a gap of over 6 eV were about 1.2 eV off. The work and the dipole are unchecked. About a fifth of the library was added after this comparison: most of its magnets, ordered alloys and semimetals, every crystal of over 24 atoms, and those with Pr, Nd or a noble gas.", "properties": {"valence offset": {"bar": "missed, with a mean error in a change of 0.92 eV, against a bar of 0.35 and 1.76 for predicting no change", "least_change_taken_as_resolved": "0.95 eV"}, "conduction offset": {"bar": "missed, with a mean error in a change of 0.70 eV, against a bar of 0.35 and 1.42 for predicting no change", "least_change_taken_as_resolved": "0.95 eV"}}}, "no_result": "The band edges of bulk Tl₂S₅ couldn't be calculated, so no DFT was run on the interface. The electrons did not reach self-consistency.", "run_times": ["r²SCAN+rVV10 potentials and edges of a bulk crystal in our DFT code, 2 runs (8 to 28 atoms): 5 to 10 s each on 16 vCPUs (AMD EPYC).", "HSE06 band edges of a bulk crystal in our DFT code (8 atoms): 7 s on 16 vCPUs (AMD EPYC).", "HSE06 band edges of a bulk crystal in our DFT code (28 atoms): 12 s on 60 vCPUs (AMD EPYC).", "structure search with the learned potential PET-MAD and D3 (122 atoms): 593 s on 16 vCPUs (Intel Xeon)."]}